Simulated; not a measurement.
{"series": "The 180° wall on (010), with the tetragonal pattern reversed and the polar layers in register, which is locally Pbca, moving so that the threefold oxygens pass through the cations' plane, into the next tetrahedron along c, in Hf₀.₅Zr₀.₅O₂ (ordered, in planes that alternate along c), with La in place of Hf, with a charge of −1, at (0, 0, 0) of the non-polar parent's cell", "what_changes": "the biaxial strain", "about": "These values are gathered from the members' own records, and the series may have further members that aren't given here. A pair of members is compared in the methods that have both. The methods disagree on it if two put it in opposite orders, each by more than any stated margin, and it's otherwise too close to tell if one is within that margin. Signs are counted likewise. A percentage is null where the mean size is within the margin. Agreement between methods doesn't show that they're right.", "quantities": [{"quantity": "the defect's binding energy to the wall, in eV", "methods_and_checks": ["Plane-wave PAW DFT at 0 K in the DFT code. The structures are r²SCAN+rVV10's, and the other methods are single points on those, scaled to their own lattices. No measured binding energy was found. In cells of 1.5 to 2.25 times the area, those of 54 cases in wurtzites changed on average by 7% of their mean size (one more took another form), three in PbTiO₃ by 27% and nine in HfO₂ by 23%."], "members": [{"member": "0%", "r²SCAN": 0.08, "PBEsol": 0.071, "LDA": 0.067, "HSE06": 0.084}, {"member": "+1%", "r²SCAN": 0.093, "PBEsol": 0.08, "LDA": 0.073, "HSE06": 0.095}]}, {"quantity": "the barrier of the step through the defect, as the mean of its two directions, less the clean wall's, in eV", "methods_and_checks": ["Plane-wave PAW DFT at 0 K in the DFT code. The structures are r²SCAN+rVV10's, and the other methods are single points on those, scaled to their own lattices. These barriers are for a periodic cell, and none has been checked against a measurement. In AlN eight defects' effects on one changed by 100% of their mean size, on average, in a cell of twice the area."], "members": [{"member": "0%", "r²SCAN+rVV10": 0.049, "r²SCAN": 0.075, "PBEsol": 0.049, "LDA": 0.008}, {"member": "+1%", "r²SCAN+rVV10": 0.034, "r²SCAN": 0.055, "PBEsol": 0.034, "LDA": -0.001, "HSE06": 0.057}]}, {"quantity": "the highest climb to pass the defect, in the harder direction, less the clean wall's barrier, in eV", "methods_and_checks": ["Plane-wave PAW DFT at 0 K in the DFT code. The structures are r²SCAN+rVV10's, and the other methods are single points on those, scaled to their own lattices. These barriers are for a periodic cell, and none has been checked against a measurement. In AlN eight defects' effects on one changed by 100% of their mean size, on average, in a cell of twice the area."], "members": [{"member": "0%", "r²SCAN+rVV10": 0.191, "r²SCAN": 0.184, "PBEsol": 0.18, "LDA": 0.187, "HSE06": 0.181}, {"member": "+1%", "r²SCAN+rVV10": 0.177, "r²SCAN": 0.169, "PBEsol": 0.166, "LDA": 0.174, "HSE06": 0.163}], "agreement": {"margin": 0.02, "all methods": {"on_each_member's_sign": {"agree": 2, "disagree": 0}, "on_each_pair's_order": {"agree": 0, "disagree": 0, "too_close_to_tell": 1}}, "r²SCAN against r²SCAN+rVV10": {"on_each_member's_sign": {"agree": 2, "disagree": 0}, "on_each_pair's_order": {"agree": 0, "disagree": 0, "too_close_to_tell": 1}, "mean_difference": -0.0075, "mean_absolute_difference_as_percent_of_the_mean_size": 4.1, "mean_absolute_difference_in_changes_between_members_as_percent_of_their_mean_size": null}, "PBEsol against r²SCAN+rVV10": {"on_each_member's_sign": {"agree": 2, "disagree": 0}, "on_each_pair's_order": {"agree": 0, "disagree": 0, "too_close_to_tell": 1}, "mean_difference": -0.011, "mean_absolute_difference_as_percent_of_the_mean_size": 6.0, "mean_absolute_difference_in_changes_between_members_as_percent_of_their_mean_size": null}, "LDA against r²SCAN+rVV10": {"on_each_member's_sign": {"agree": 2, "disagree": 0}, "on_each_pair's_order": {"agree": 0, "disagree": 0, "too_close_to_tell": 1}, "mean_difference": -0.0035, "mean_absolute_difference_as_percent_of_the_mean_size": 1.9, "mean_absolute_difference_in_changes_between_members_as_percent_of_their_mean_size": null}, "HSE06 against r²SCAN+rVV10": {"on_each_member's_sign": {"agree": 2, "disagree": 0}, "on_each_pair's_order": {"agree": 0, "disagree": 0, "too_close_to_tell": 1}, "mean_difference": -0.012, "mean_absolute_difference_as_percent_of_the_mean_size": 6.5, "mean_absolute_difference_in_changes_between_members_as_percent_of_their_mean_size": null}}}]}